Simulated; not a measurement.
{"material": "amorphous Ga₁₅As₅Te₆₉.₆Se₁₀.₄", "family": "chalcogenide glasses", "design": {"Ge": 0, "As": 5, "Sb": 0, "Si": 0, "Ga": 15, "chalcogens": {"Te": 87, "Se": 13}}, "nominal_atomic_percent": {"Ga": 15, "As": 5, "Te": 69.6, "Se": 10.4}, "method": "One small cell of this glass, which a learned potential quenched from the melt. r²SCAN-D3 in the DFT code relaxed the atoms without spin, in a cell whose volume the potential had set, and HSE06 was run on the result. A gap lies between a cell's highest filled and lowest empty levels at Γ. The gap without tail states leaves about four orbitals per hundred atoms out of each band. The formation energy is from the elements' crystals, with no correction. The quench is many orders of magnitude faster than any real melt's, and the glass has no hydrogen or pores, so a deposited film may be denser or lighter. This composition may crystallise or unmix when it is really melted. In tests r²SCAN-D3 lowered the potential's resting cells by 20 to 75 meV/atom, so the potential's structures are approximate.", "check_against_measurements": "None of these values has been checked against measurements.", "atoms_in_the_cell": {"As": 4, "Ga": 12, "Se": 9, "Te": 57}, "shows_crystalline_order": false, "formation_energy_ev_per_atom": -0.078, "r2scan_gap_ev": 0.454, "r2scan_gap_without_tail_states_ev": 1.036, "hse06_gap_ev": 0.669, "hse06_gap_without_tail_states_ev": 1.374, "relaxation": {"converged": true, "steps": 31, "energy_change_ev": -3.445, "largest_force_left_ev_per_angstrom": 0.062}, "structure_from_the_learned_potential": {"cubic_cell_side_angstrom": 14.115, "positions_angstrom": {"As": [[0.47, 0.333, 12.097], [2.083, 2.043, 11.239], [10.044, 14.01, 3.517], [3.903, 0.343, 4.063]], "Ga": [[2.5, 6.662, 7.458], [2.404, 1.708, 1.025], [11.23, 0.869, 13.59], [13.746, 6.17, 4.541], [0.273, 9.354, 5.054], [9.123, 6.623, 9.74], [8.264, 2.904, 9.088], [10.882, 4.773, 6.951], [9.935, 1.061, 7.074], [6.344, 9.648, 8.774], [11.349, 8.706, 2.842], [10.67, 13.918, 10.705]], "Se": [[10.403, 6.933, 7.764], [4.171, 2.203, 2.591], [11.773, 12.073, 9.624], [9.153, 13.446, 5.634], [13.716, 8.122, 3.004], [8.844, 0.515, 9.225], [12.413, 1.466, 11.411], [9.616, 13.463, 12.763], [8.895, 3.293, 6.74]], "Te": [[10.455, 3.112, 0.552], [5.658, 2.889, 9.067], [12.99, 4.161, 0.397], [12.528, 1.193, 7.2], [6.15, 2.454, 13.108], [9.457, 4.282, 10.868], [7.555, 8.567, 5.042], [6.678, 6.565, 13.563], [0.974, 12.721, 10.135], [2.698, 10.213, 4.692], [4.583, 9.677, 1.426], [9.866, 8.38, 11.568], [7.951, 8.535, 1.04], [5.451, 4.826, 5.371], [13.406, 6.354, 10.672], [1.475, 2.897, 5.599], [1.706, 7.213, 13.698], [8.007, 10.927, 10.401], [11.587, 4.78, 4.442], [13.143, 10.346, 12.429], [6.85, 4.363, 1.121], [10.006, 10.794, 8.332], [7.564, 5.643, 3.814], [3.778, 10.164, 9.247], [6.628, 7.055, 9.036], [9.05, 11.825, 2.289], [4.463, 13.19, 7.694], [6.786, 0.092, 1.171], [14.099, 7.401, 6.89], [11.706, 6.601, 12.874], [4.874, 9.632, 12.746], [3.418, 7.152, 1.748], [5.434, 4.511, 11.326], [2.867, 13.444, 14.074], [10.272, 9.28, 5.149], [5.373, 1.202, 6.139], [8.18, 1.729, 2.925], [12.758, 11.316, 5.714], [12.619, 3.61, 8.497], [13.868, 9.005, 10.062], [2.214, 3.617, 13.331], [6.572, 10.82, 6.427], [10.013, 6.77, 1.677], [5.742, 12.671, 3.304], [11.366, 10.784, 1.233], [6.5, 11.814, 12.787], [0.161, 13.461, 4.813], [2.458, 4.073, 7.888], [4.109, 0.37, 11.774], [3.203, 7.525, 9.862], [1.552, 12.027, 2.859], [12.958, 13.827, 1.089], [0.01, 1.972, 2.273], [1.711, 4.874, 3.665], [4.218, 7.341, 5.607], [1.308, 9.981, 13.876], [1.95, 0.292, 8.177]]}}, "structure_relaxed_by_dft": {"cubic_cell_side_angstrom": 14.115, "positions_angstrom": {"As": [[0.356, 0.364, 12.107], [2.195, 1.847, 11.262], [10.504, 0.099, 3.533], [4.016, 14.099, 4.041]], "Ga": [[2.64, 6.482, 7.315], [2.288, 1.398, 1.158], [11.248, 1.229, 13.511], [13.942, 6.131, 4.343], [0.591, 9.317, 4.971], [9.218, 7.203, 9.498], [8.42, 3.566, 8.974], [11.057, 5.342, 6.844], [10.092, 1.633, 7.023], [6.105, 9.524, 8.744], [11.397, 8.738, 3.079], [10.71, 0.178, 10.553]], "Se": [[10.73, 7.571, 7.626], [4.252, 1.794, 2.54], [11.494, 12.432, 9.279], [9.266, 14.013, 5.621], [13.749, 8.179, 2.978], [8.944, 1.162, 9.134], [12.496, 1.745, 11.391], [9.668, 13.781, 12.625], [9.098, 3.868, 6.632]], "Te": [[10.496, 3.392, 0.637], [5.828, 3.576, 8.808], [12.848, 4.985, 0.421], [12.675, 1.768, 7.435], [6.293, 0.945, 12.254], [9.902, 4.875, 10.606], [8.029, 8.611, 5.305], [7.325, 6.698, 13.693], [0.764, 12.698, 10.201], [2.775, 10.417, 4.081], [4.368, 9.529, 1.185], [9.317, 8.848, 11.597], [7.5, 8.484, 2.519], [5.128, 4.546, 5.372], [13.421, 6.904, 11.201], [1.471, 2.595, 5.513], [1.828, 6.928, 13.638], [7.81, 10.925, 10.512], [11.794, 4.753, 4.41], [13.294, 10.725, 12.366], [6.217, 4.456, 0.851], [9.257, 11.69, 8.236], [7.08, 4.474, 3.54], [3.523, 9.827, 9.177], [6.712, 7.055, 8.907], [9.399, 11.738, 3.026], [4.636, 13.478, 7.98], [7.267, 13.097, 1.087], [0.244, 7.353, 6.685], [11.674, 7.209, 13.407], [5.099, 8.201, 12.837], [3.084, 6.904, 1.989], [5.792, 3.523, 11.59], [2.578, 13.077, 0.132], [10.644, 10.165, 5.279], [5.447, 1.045, 6.003], [8.698, 1.358, 2.039], [13.424, 11.221, 6.227], [12.619, 4.188, 8.692], [13.017, 9.307, 9.994], [2.453, 3.247, 13.44], [6.523, 10.724, 6.41], [9.737, 6.74, 3.028], [5.669, 12.169, 3.128], [11.015, 10.497, 1.142], [6.025, 10.926, 13.285], [13.988, 13.441, 4.57], [2.095, 3.916, 7.828], [3.788, 13.833, 11.761], [2.977, 7.206, 9.804], [0.881, 11.788, 2.543], [12.657, 13.845, 1.016], [14.042, 1.78, 2.309], [1.793, 4.604, 3.542], [4.386, 7.239, 5.532], [1.605, 9.847, 13.555], [1.886, 0.008, 8.052]]}}, "run_times": ["a learned potential's quench at 0.5 K/ps in LAMMPS, 4 melts to a run, 4 runs (399 to 401 atoms): 3,915 to 6,081 s each on 4 vCPUs (AMD EPYC, Intel Xeon).", "a learned potential's quench of 6 small cells in LAMMPS (79 atoms): 192 s on 4 vCPUs (AMD EPYC).", "r²SCAN-D3 relaxation, 6 runs (79 to 82 atoms): 337 to 1,228 s each on 16 vCPUs (AMD EPYC, Intel Xeon).", "r²SCAN-D3 single point, 6 runs (79 to 82 atoms): 12 to 33 s each on 16 vCPUs (AMD EPYC, Intel Xeon).", "HSE06 single point, 6 runs (79 to 82 atoms): 33 to 67 s each on 16 vCPUs (AMD EPYC, Intel Xeon)."]}